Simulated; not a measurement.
{"property": "ideal tensile strength", "host": "CrSi2", "host_structure": "C40", "load": "tension along [2 -1 -1 0]", "series": ["Ideal strengths of C40 CrSi2", "The ideal strength of C40 crystals in tension along [2 -1 -1 0]"], "definition": "The crystal is stretched along [2 -1 -1 0], which is z, with its atoms and the other five stresses relaxed. The x axis is along [0 0 0 1]. The ideal strength is the first peak of the true stress against the engineering strain, along a path that keeps the cell's periodicity and the symmetry that the load leaves. It is an upper bound for a crystal with no defects, and real ones usually fail far below it.", "method": "r²SCAN, PBEsol and RPBE each relaxed the crystal and followed its own path, in VASP 6.6.1 (a patched build), in a cell of 9 atoms with 1,152 k-points and Gaussian smearing of 0.1 eV. All values are from plane waves to 600 eV and the PAW datasets Cr_sv_GW and Si. Stresses were corrected for the basis's Pulay stress. An optimiser of ours relaxed whatever the load's symmetry leaves free, until what was left should change the stress by about 1% or 0.02 GPa, though a point, even the peak, can be some 6% high where the crystal is about to give way. The highest point was then nudged, within that symmetry, and relaxed again more tightly. A fall of under 2% or 0.03 GPa isn't counted as a peak. The peak is the highest calculated point, so its strain can be off by half a step, and its stress can be about 2% low. HSE06 is a single point at r²SCAN's peak, on 36 k-points. Its stress is the slope of its energy along that path, with r²SCAN's change to the finer mesh added, so it only estimates its own peak. The runs had no spin, and at the highest stress a start from parallel moments found no lower state. r²SCAN's path was tested near its highest stress, and further back if it was unstable there. The test took the phonons by finite displacements (Phonopy), at the 4 wavevectors of a supercell of 36 atoms with 36 k-points, and long waves in every direction from the elastic constants under that stress. It misses instabilities at other wavevectors, and any that has healed by that strain. Wavevectors are in the conventional cell's reciprocal vectors. Gaps are those on the k-mesh. There is no spin–orbit coupling, zero-point motion or temperature.", "known_errors": "On the cases calculated so far, the main method missed its check against published measurements, most of them taken from abstracts or at second hand: the limit in tension should be at least the strength of the best whiskers, nanowires and sheets, and was 2.4 times that at the median of 31 axes. But it was over 10% below in 5, mostly fcc metals along [1 1 0], whose measurements are themselves doubtful. Over all, the order was right in 84% of the pairs whose measurements differ by over 30%. In a sample of cases, a finer k-mesh with less smearing moved most peaks by under 1%, but several metals' by up to 7%. Where a curve pauses, the mesh can also decide whether that pause counts as the first peak, and so change the value severalfold. Single points in a second code, our DFT code, on the same structures gave most peak stresses within 2%, and all over 1 GPa within 6%. Where PBEsol's peak was estimated in the same way as HSE06's, as a test, it missed that functional's own by 1% at the median, but by over 10% in a few cases.", "peak_stress_GPa": {"r2SCAN": 34.7, "PBEsol": 32.5, "RPBE": 28.8, "HSE06": 37.7}, "agreement": "The methods span 8.9 GPa, or 27% of their mean size.", "strain_at_the_peak_percent": {"r2SCAN": 17.5, "PBEsol": 17.5, "RPBE": 17.5}, "how_the_path_ends": {"r2SCAN, PBEsol and RPBE": "The stress passes through a smooth peak."}, "earlier_instability": "In r²SCAN no tested phonon or long wave is clearly unstable at a strain of 15.0%, where the stress is 98% of its highest.", "peak_stress_over_modulus_under_this_load_r2SCAN": 0.083, "unstrained_crystal": {"space_group": "P6_222 (180)", "conventional_cell_to_which_the_indices_refer": {"r2SCAN": {"a_ang": 4.366, "c_ang": 6.313, "gamma": 120.0}, "PBEsol": {"a_ang": 4.369, "c_ang": 6.318, "gamma": 120.0}, "RPBE": {"a_ang": 4.428, "c_ang": 6.392, "gamma": 120.0}}, "modulus_under_this_load_from_the_elastic_constants_r2SCAN_GPa": 419, "the_same_from_a_parabola_through_the_path's_first_three_points_r2SCAN_GPa": 417, "structure_r2SCAN": {"cell_ang": [[0.0, 0.0, 4.366], [0.0, -3.781, -2.183], [6.313, 0.0, 0.0]], "atoms_ang": ["Cr 3.157 0.000 2.183", "Cr 1.052 -1.890 -1.091", "Cr 5.261 -1.890 1.091", "Si 3.157 -1.256 0.000", "Si 1.052 -3.153 1.095", "Si 5.261 -3.153 -1.095", "Si 3.157 -2.525 2.183", "Si 1.052 -0.628 1.088", "Si 5.261 -0.628 3.278"]}}, "path_r2SCAN": {"columns": ["strain_percent", "stress_GPa", "energy_meV_per_atom", "volume_change_percent", "strain_along_x_percent", "strain_along_y_percent", "the_Cr–Si_bond_that_stretches_most_ang", "gap_eV"], "rows": ["0.0 | 0.0 | 0.0 | 0.0 | 0.0 | 0.0 | 2.518 | 0.57", "1.0 | 4.03 | 1.5 | 0.7 | -0.2 | -0.1 | 2.539 | 0.56", "2.5 | 9.51 | 8.9 | 1.7 | -0.6 | -0.2 | 2.569 | 0.54", "5.0 | 17.3 | 33.1 | 3.5 | -1.1 | -0.3 | 2.621 | 0.5", "7.5 | 23.4 | 69.5 | 5.3 | -1.6 | -0.4 | 2.674 | 0.44", "10.0 | 28.1 | 115.2 | 7.2 | -2.2 | -0.4 | 2.728 | 0.37", "12.5 | 31.6 | 167.9 | 9.1 | -2.7 | -0.4 | 2.782 | 0.25", "15.0 | 33.9 | 225.2 | 11.0 | -3.3 | -0.2 | 2.838 | 0.09", "17.5 | 34.7 | 285.0 | 12.7 | -4.0 | -0.1 | 2.897 | 0.0", "20.0 | 34.2 | 344.7 | 14.3 | -4.8 | 0.1 | 2.957 | 0.0", "22.5 | 31.9 | 401.2 | 15.8 | -6.0 | 0.5 | 3.024 | 0.0"]}, "tests_of_stability_r2SCAN": {"columns": ["strain_percent", "lowest_phonon", "stiffness_of_the_softest_long_wave_GPa"], "rows": ["15.0 | 0.82i THz at q = (0, 0.5, 0) | 31.7"]}, "path_PBEsol_strain_percent_and_stress_GPa": "0.0 0.01; 1.0 3.86; 2.5 9.1; 5.0 16.5; 7.5 22.4; 10.0 26.9; 12.5 30.2; 15.0 32.1; 17.5 32.5; 20.0 31.8", "path_RPBE_strain_percent_and_stress_GPa": "0.0 0.01; 1.0 3.46; 2.5 8.17; 5.0 14.8; 7.5 20.0; 10.0 24.0; 12.5 26.9; 15.0 28.6; 17.5 28.8; 20.0 28.1", "at_the_highest_stress_r2SCAN": {"space_group": "C222 (21)", "stresses_xx_yy_zz_yz_xz_xy_GPa_tension_positive": [-0.05, -0.04, 34.7, 0.0, 0.0, 0.0], "bonds_in_the_cell_with_their_lengths_unstrained_and_here_ang": ["4 Cr–Si: 2.52 to 2.90", "4 Cr–Si: 2.52 to 2.89", "4 Cr–Si: 2.52 to 2.86", "2 Si–Si: 2.52 to 2.85", "2 Si–Si: 2.51 to 2.79", "2 Si–Si: 2.52 to 2.78", "1 Si–Si: 2.51 to 2.69", "5 more sets", "4 Cr–Si: 2.45 to 2.41", "2 Si–Si: 2.45 to 2.38", "2 Cr–Si: 2.52 to 2.43"], "structure": {"cell_ang": [[0.0, 0.0, 5.13], [0.0, -3.777, -2.565], [6.059, 0.0, 0.0]], "atoms_ang": ["Cr 3.030 0.000 2.565", "Cr 1.001 -1.888 -1.282", "Cr 5.058 -1.888 1.282", "Si 3.030 -1.347 0.000", "Si 1.033 -3.189 1.298", "Si 5.027 -3.189 -1.298", "Si 3.030 -2.430 2.565", "Si 1.033 -0.587 1.267", "Si 5.027 -0.587 3.863"]}}, "gaps_there_on_HSE06's_mesh_eV": {"HSE06": 0.63, "r2SCAN": 0.0}, "run_times": ["r²SCAN relaxation of the crystal, in VASP (9 atoms): 373 s on 32 vCPUs (AMD EPYC).", "r²SCAN relaxations along the path, in VASP, 2 runs (9 atoms): 1,035 to 1,276 s each on 32 vCPUs (AMD EPYC).", "r²SCAN single point at the peak, and a trial of moments, in VASP (9 atoms): 616 s on 32 vCPUs (AMD EPYC).", "HSE06 single point at the peak, in VASP (9 atoms): 996 s on 32 vCPUs (Intel Xeon).", "r²SCAN single point at the peak, in VASP (9 atoms): 26 s on 32 vCPUs (AMD EPYC).", "r²SCAN phonons and stiffness of the unstrained crystal, in VASP (36 atoms): 6,210 s on 32 vCPUs (AMD EPYC).", "r²SCAN phonons and stiffness of the strained crystal, in VASP (36 atoms): 10,118 s on 32 vCPUs (AMD EPYC).", "PBEsol relaxation of the crystal, in VASP (9 atoms): 60 s on 32 vCPUs (AMD EPYC).", "PBEsol relaxations along the path, in VASP (9 atoms): 925 s on 32 vCPUs (AMD EPYC).", "RPBE relaxation of the crystal, in VASP (9 atoms): 73 s on 32 vCPUs (AMD EPYC).", "RPBE relaxations along the path, in VASP (9 atoms): 618 s on 32 vCPUs (Intel Xeon)."]}